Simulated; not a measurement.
{"series": "Paramagnetic pairs with Ta on a site of Hf in Hf₀.₅Zr₀.₅O₂ in hafnia's polar orthorhombic form, with Hf and Zr in alternate (001) planes, at the charge -2", "what_changes": "its partner (a small v is a vacancy)", "about": "These values are gathered from the members' own records, and the series may have further members that aren't given here. A pair of members is compared in the methods that have both. The methods disagree on it if two put it in opposite orders, each by more than any stated margin, and it's otherwise too close to tell if one is within that margin. Signs are counted likewise. A percentage is null where the mean size is within the margin. Agreement between methods doesn't show that they're right.", "quantities": [{"quantity": "the principal hyperfine coupling of ¹⁷⁷Hf, for the shell and along the axis where it's largest in HSE06, in MHz", "methods_and_checks": ["These are calculated by DFT in VASP, in HSE06, a dielectric-dependent PBE0, r²SCAN and PBEsol, all at HSE06's static structure, with no spin–orbit coupling. Even in the hybrids, a small isotropic part can be off by tens of per cent or more for that reason, as each record's tests on radicals show. Each cell has one k-point. For the same spin density a coupling goes as 1/S. Against measured couplings, HSE06's median error in size was 7% for nuclei other than transition-metal guests' own, which passed our check, and 39% for those, which missed it: d³ and d⁵ ions were too small, and the d⁷ and d⁸ ions of Co, Ni and Cu too large."], "members": [{"member": "Mg_Hf, S = 1/2", "note": "a small coupling of Zr is rough; the PAW file's error in its metal's a is large", "HSE06": 2.78, "DD-PBE0": 2.82, "r²SCAN": 2.49, "PBEsol": 2.81}, {"member": "O_i, S = 1/2", "note": "a small coupling of Zr is rough; the PAW file's error in its metal's a is large", "HSE06": -7.95, "DD-PBE0": -8.09, "r²SCAN": -11.1, "PBEsol": -7.76}, {"member": "Sr_Hf, S = 1/2", "note": "a small coupling of Zr is rough; the PAW file's error in its metal's a is large", "HSE06": 3.33, "DD-PBE0": 3.32, "r²SCAN": 2.75, "PBEsol": 2.78}, {"member": "v_O, S = 1/2", "note": "on site 1 of O's 4 kinds (1 Hf and 2 Zr at a mean 2.11 Å in the crystal); a small coupling of Zr is rough; the PAW file's error in its metal's a is large", "HSE06": 7.0, "DD-PBE0": 6.72, "r²SCAN": 6.15, "PBEsol": 5.26}], "agreement": {"margin": 1.0, "all methods": {"on_each_member's_sign": {"agree": 4, "disagree": 0}, "on_each_pair's_order": {"agree": 5, "disagree": 0, "too_close_to_tell": 1}}, "DD-PBE0 against HSE06": {"on_each_member's_sign": {"agree": 4, "disagree": 0}, "on_each_pair's_order": {"agree": 5, "disagree": 0, "too_close_to_tell": 1}, "mean_difference": -0.0975, "mean_absolute_difference_as_percent_of_the_mean_size": 2.2, "mean_absolute_difference_in_changes_between_members_as_percent_of_their_mean_size": 2.4}, "r²SCAN against HSE06": {"on_each_member's_sign": {"agree": 4, "disagree": 0}, "on_each_pair's_order": {"agree": 5, "disagree": 0, "too_close_to_tell": 1}, "mean_difference": -1.22, "mean_absolute_difference_as_percent_of_the_mean_size": 23.1, "mean_absolute_difference_in_changes_between_members_as_percent_of_their_mean_size": 19.5}, "PBEsol against HSE06": {"on_each_member's_sign": {"agree": 4, "disagree": 0}, "on_each_pair's_order": {"agree": 5, "disagree": 0, "too_close_to_tell": 1}, "mean_difference": -0.517, "mean_absolute_difference_as_percent_of_the_mean_size": 11.9, "mean_absolute_difference_in_changes_between_members_as_percent_of_their_mean_size": 14.0}}}, {"quantity": "the principal hyperfine coupling of ¹⁷O, for the shell and along the axis where it's largest in HSE06, in MHz", "methods_and_checks": ["These are calculated by DFT in VASP, in HSE06, a dielectric-dependent PBE0, r²SCAN and PBEsol, all at HSE06's static structure, with no spin–orbit coupling. Even in the hybrids, a small isotropic part can be off by tens of per cent or more for that reason, as each record's tests on radicals show. Each cell has one k-point. For the same spin density a coupling goes as 1/S. Against measured couplings, HSE06's median error in size was 7% for nuclei other than transition-metal guests' own, which passed our check, and 39% for those, which missed it: d³ and d⁵ ions were too small, and the d⁷ and d⁸ ions of Co, Ni and Cu too large."], "members": [{"member": "Mg_Hf, S = 1/2", "note": "a small coupling of Zr is rough; the PAW file's error in its metal's a is large", "HSE06": 8.14, "DD-PBE0": 7.82, "r²SCAN": 3.65, "PBEsol": 7.04}, {"member": "O_i, S = 1/2", "note": "a small coupling of Zr is rough; the PAW file's error in its metal's a is large", "HSE06": -9.38, "DD-PBE0": -9.34, "r²SCAN": -12.8, "PBEsol": -7.75}, {"member": "Sr_Hf, S = 1/2", "note": "a small coupling of Zr is rough; the PAW file's error in its metal's a is large", "HSE06": 8.49, "DD-PBE0": 8.18, "r²SCAN": 3.88, "PBEsol": 7.35}, {"member": "v_O, S = 1/2", "note": "on site 1 of O's 4 kinds (1 Hf and 2 Zr at a mean 2.11 Å in the crystal); a small coupling of Zr is rough; the PAW file's error in its metal's a is large", "HSE06": -14.1, "DD-PBE0": -14.1, "r²SCAN": -18.3, "PBEsol": -12.2}], "agreement": {"margin": 1.0, "all methods": {"on_each_member's_sign": {"agree": 4, "disagree": 0}, "on_each_pair's_order": {"agree": 5, "disagree": 0, "too_close_to_tell": 1}}, "DD-PBE0 against HSE06": {"on_each_member's_sign": {"agree": 4, "disagree": 0}, "on_each_pair's_order": {"agree": 5, "disagree": 0, "too_close_to_tell": 1}, "mean_difference": -0.147, "mean_absolute_difference_as_percent_of_the_mean_size": 1.7, "mean_absolute_difference_in_changes_between_members_as_percent_of_their_mean_size": 1.6}, "r²SCAN against HSE06": {"on_each_member's_sign": {"agree": 4, "disagree": 0}, "on_each_pair's_order": {"agree": 5, "disagree": 0, "too_close_to_tell": 1}, "mean_difference": -4.18, "mean_absolute_difference_as_percent_of_the_mean_size": 41.7, "mean_absolute_difference_in_changes_between_members_as_percent_of_their_mean_size": 4.5}, "PBEsol against HSE06": {"on_each_member's_sign": {"agree": 4, "disagree": 0}, "on_each_pair's_order": {"agree": 5, "disagree": 0, "too_close_to_tell": 1}, "mean_difference": 0.323, "mean_absolute_difference_as_percent_of_the_mean_size": 14.4, "mean_absolute_difference_in_changes_between_members_as_percent_of_their_mean_size": 13.9}}}, {"quantity": "the principal hyperfine coupling of ⁹¹Zr, for the shell and along the axis where it's largest in HSE06, in MHz", "methods_and_checks": ["These are calculated by DFT in VASP, in HSE06, a dielectric-dependent PBE0, r²SCAN and PBEsol, all at HSE06's static structure, with no spin–orbit coupling. Even in the hybrids, a small isotropic part can be off by tens of per cent or more for that reason, as each record's tests on radicals show. Each cell has one k-point. For the same spin density a coupling goes as 1/S. Against measured couplings, HSE06's median error in size was 7% for nuclei other than transition-metal guests' own, which passed our check, and 39% for those, which missed it: d³ and d⁵ ions were too small, and the d⁷ and d⁸ ions of Co, Ni and Cu too large."], "members": [{"member": "Mg_Hf, S = 1/2", "note": "a small coupling of Zr is rough; the PAW file's error in its metal's a is large", "HSE06": -10.1, "DD-PBE0": -10.4, "r²SCAN": -8.2, "PBEsol": -8.11}, {"member": "O_i, S = 1/2", "note": "a small coupling of Zr is rough; the PAW file's error in its metal's a is large", "HSE06": -4.05, "DD-PBE0": -4.39, "r²SCAN": -2.47, "PBEsol": -1.68}, {"member": "Sr_Hf, S = 1/2", "note": "a small coupling of Zr is rough; the PAW file's error in its metal's a is large", "HSE06": -11.9, "DD-PBE0": -12.0, "r²SCAN": -9.66, "PBEsol": -9.32}, {"member": "v_O, S = 1/2", "note": "on site 1 of O's 4 kinds (1 Hf and 2 Zr at a mean 2.11 Å in the crystal); a small coupling of Zr is rough; the PAW file's error in its metal's a is large", "HSE06": -34.8, "DD-PBE0": -33.8, "PBEsol": -36.7}]}]}